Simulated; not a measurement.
{"material": "R-3c Al₂O₃(01-12) on I4/mmm Ba₂ZnN₂(110)", "family": "junctions of semiconductors and insulators", "design": {"substrate": "Ba2ZnN2", "film": "Al2O3", "fit": 1}, "method": "One abrupt interface between two stoichiometric slabs in vacuum, at 0 K, with the film strained to the substrate. Indices are on the axes of each space group's standard setting. Each crystal was relaxed beforehand in r²SCAN+rVV10 in VASP. The learned potential PET-MAD ranked its faces and endings, and with D3 chose the arrangement, and but for magnetic metals and some other magnets set the film's thinning and inner displacements and each slab's far face, which DFT holds as they are. r²SCAN+rVV10 in our DFT code (PAW, 480 eV, dipole correction) relaxed up to 6 Å on each side of the interface, and the same atoms of each slab alone, for up to three pairs of endings. The values are those of the pair with the highest work of separation less the cost of its two cuts, which is the potential's less what the bare slabs gain in DFT. Band edges are those of the unstrained bulk crystals in HSE06, plus any spin–orbit shift from r²SCAN in VASP, lined up by the atoms' potentials in each slab's middle, and followed to the interface along any field there.", "check_against_measurements": {"summary": "The valence offsets were compared with published measurements on 103 pairs, whatever face was measured, and the conduction offsets on 40, many of them derived from measured gaps. They were 0.91 and 0.93 eV off (root mean square). Half of the valence offsets were within 0.38 eV, but 19 missed by over 1 eV, and the worst by 3.9 eV. Sorted afterwards, those with a face that is said to be made neutral by a partly filled plane, or with a warning of a field, did no better than predicting no change, and those with a gap of over 6 eV were about 1.2 eV off. The work and the dipole are unchecked. About a fifth of the library was added after this comparison: most of its magnets, ordered alloys and semimetals, every crystal of over 24 atoms, and those with Pr, Nd or a noble gas.", "properties": {"valence offset": {"bar": "missed, with a mean error in a change of 0.92 eV, against a bar of 0.35 and 1.76 for predicting no change", "least_change_taken_as_resolved": "0.95 eV"}, "conduction offset": {"bar": "missed, with a mean error in a change of 0.70 eV, against a bar of 0.35 and 1.42 for predicting no change", "least_change_taken_as_resolved": "0.95 eV"}}}, "known_limit": "Our DFT code often warns that a k-mesh, which is shifted off Γ, lacks the crystal's symmetry. For 107 bulk crystals with that warning, the HSE06 gaps were within 0.1 eV of VASP's. Its effect on the slabs is untested.", "warnings": ["Nothing tests how far the two crystals would react in time, or whether this interface could be grown. Other faces, endings or oxygen contents can give very different values."], "caution": "Some of these results are doubtful; see the notes after them.", "substrate": {"formula": "Ba2ZnN2", "space_group": "I4/mmm", "lattice_lengths_A": [4.146, 4.146, 12.914], "face": "(110)", "cells_in_the_ending": 1, "outer_planes_before_relaxing": "Ba₂ZnN₂, Ba₂ZnN₂ at 2.9 Å", "on_the_relaxed_bare_face": "each element's outermost atom lies at a depth of 0.0 Å for Ba, 0.0 Å for Zn and 0.1 Å for N", "hse06_gap_eV": 1.18, "r2scan_rvv10_gap_without_spin_orbit_coupling_eV": 0.67, "spin_orbit_coupling_included": true, "bare_ionisation_energy_eV": 3.31, "bare_electron_affinity_eV": 2.12}, "film": {"formula": "Al2O3", "space_group": "R-3c", "lattice_lengths_A": [4.749, 4.749, 12.952], "face": "(01-12)", "cells_in_the_ending": 1, "outer_planes_before_relaxing": "O₂, Al₂ at 0.4 Å, O₂ at 1.1 Å, Al₂ at 1.8 Å", "on_the_relaxed_bare_face": "each element's outermost atom lies at a depth of 0.0 Å for O and 0.4 Å for Al", "note": "The lattice lengths are the unstrained crystal's, and the bare levels the strained film's.", "hse06_gap_eV": 8.2, "r2scan_rvv10_gap_without_spin_orbit_coupling_eV": 7.18, "spin_orbit_coupling_included": false, "bare_ionisation_energy_eV": 8.29, "bare_electron_affinity_eV": 0.1}, "fit": "3 cells of Al₂O₃(01-12) on 2 of Ba₂ZnN₂(110), with [20-2-1] along [1-1-1], in 75.7 Å² and 230 atoms; the film is strained by +4.5% and −0.5% in the plane and −1.2% along its normal", "values": {"valence_offset_eV": -3.05, "conduction_offset_eV": 3.96, "work_of_separation_J_per_m2": 1.2, "shortest_distance_across_A": 1.91, "interface_dipole_eV": 1.93, "alignment": "straddling (type I), with the lower conduction edge in Ba₂ZnN₂ and the higher valence edge in Ba₂ZnN₂"}, "standard_errors": {}, "definitions": {"valence_offset_eV": "The film's valence edge less the substrate's.", "conduction_offset_eV": "The film's conduction edge less the substrate's.", "work_of_separation_J_per_m2": "The energy to part the interface into two relaxed slabs, with the film still strained.", "shortest_distance_across_A": "The shortest distance between an atom of the substrate and one of the film.", "interface_dipole_eV": "How far joining raises the film's levels against the substrate's, from where a common vacuum level puts them."}, "search": ["the learned potential PET-MAD, with D3's dispersion, relaxed 32 placings, and has a work of separation of 1.25 J/m² for this one", "Ba₂ZnN₂ ends, before relaxing and in one cell of its face, in Ba₂ZnN₂, Ba₂ZnN₂ at 2.9 Å", "Al₂O₃ ends, before relaxing and in one cell of its face, in O₂, Al₂ at 0.4 Å, O₂ at 1.1 Å, Al₂ at 1.8 Å"], "other_endings": [], "bonding": "shortest distance across 1.91 Å (Al–N, the film's atom first); contacts within 1.17 times their covalent radii and 0.7 Å of both atoms' shortest: Al–N 4.0 per nm² at 1.91–2.00 Å, O–Zn 2.6 per nm² at 2.08–2.13 Å, O–Ba 9.2 per nm² at 2.54–3.27 Å, Al–Ba 2.6 per nm² at 3.10–3.32 Å", "structure": {"cell_A": [[2.932, 6.457, 0.0], [-8.795, 6.457, 0.0], [0.0, 0.0, 51.84]], "symbols": "Ba Ba Zn N N Ba Ba Zn N N Ba Ba Zn N N Ba Ba Zn N N Ba Ba Zn N N Ba Ba Zn N N Ba Ba Zn N N Ba Ba Zn N N Ba Ba Zn N N Ba Ba Zn N N Ba Ba Zn N N Ba Ba Zn N N Ba Ba Zn N N Ba Ba Zn N N Ba Ba Zn N N Ba Ba Zn N N O O Al Al O O Al Al O O O O Al Al O O Al Al O O O O Al Al O O Al Al O O O O Al Al O O Al Al O O O O Al Al O O Al Al O O O O Al Al O O Al Al O O O O Al Al O O Al Al O O O O Al Al O O Al Al O O O O Al Al O O Al Al O O O O Al Al O O Al Al O O O O Al Al O O Al Al O O O O Al Al O O Al Al O O O O Al Al O O Al Al O O O O Al Al O O Al Al O O O O Al Al O O Al Al O O", "substrate_atoms": 80, "positions_from_the_learned_potential_A": [[-5.86, 10.82, 6.71], [0.0, 2.09, 6.71], [-5.87, 6.45, 6.74], [-5.87, 8.27, 6.85], [-0.02, 4.64, 6.85], [-0.0, 4.46, 9.62], [-5.86, 8.46, 9.62], [2.93, 6.46, 9.53], [-0.01, 1.82, 9.52], [-5.87, 11.09, 9.53], [-5.86, 10.91, 12.54], [-0.0, 2.01, 12.54], [-5.86, 6.46, 12.54], [-5.86, 8.28, 12.54], [-0.0, 4.63, 12.54], [0.0, 4.45, 15.47], [-5.86, 8.46, 15.47], [0.0, 0.0, 15.47], [0.0, 1.82, 15.47], [-5.86, 11.09, 15.47], [-5.86, 10.91, 18.4], [-0.0, 2.01, 18.4], [-5.86, 6.46, 18.4], [-5.86, 8.28, 18.4], [-0.0, 4.63, 18.4], [0.0, 4.45, 21.33], [-5.86, 8.46, 21.33], [0.0, 0.0, 21.33], [-0.0, 1.82, 21.33], [-5.86, 11.09, 21.33], [-5.9, 10.94, 24.28], [0.0, 2.0, 24.21], [-5.84, 6.62, 24.18], [-6.0, 8.43, 24.19], [-0.07, 4.64, 24.13], [-0.66, 4.08, 27.02], [-6.03, 8.75, 27.09], [-6.01, 12.55, 27.31], [-0.1, 1.51, 27.37], [1.79, 4.54, 27.42], [-2.93, 4.37, 6.71], [-2.93, 8.55, 6.71], [-0.01, 6.45, 6.74], [-0.0, 8.27, 6.85], [-5.89, 4.64, 6.85], [-5.87, 4.46, 9.62], [-0.0, 8.46, 9.62], [-2.94, 6.46, 9.53], [-2.94, 8.28, 9.52], [-2.94, 4.64, 9.53], [-2.93, 4.45, 12.54], [-2.93, 8.46, 12.54], [0.0, 6.46, 12.54], [0.0, 8.28, 12.54], [-5.86, 4.63, 12.54], [-5.86, 4.45, 15.47], [-0.0, 8.46, 15.47], [-2.93, 6.46, 15.47], [-2.93, 8.28, 15.47], [-2.93, 4.63, 15.47], [-2.93, 4.45, 18.4], [-2.93, 8.46, 18.4], [0.0, 6.46, 18.4], [0.0, 8.28, 18.4], [-5.86, 4.63, 18.4], [-5.86, 4.45, 21.33], [-0.0, 8.46, 21.33], [-2.93, 6.46, 21.33], [-2.93, 8.28, 21.33], [-2.93, 4.63, 21.33], [-2.91, 4.47, 24.07], [-2.94, 8.66, 24.41], [-0.02, 6.46, 24.24], [0.05, 8.28, 24.47], [-5.62, 4.83, 24.19], [-5.15, 4.94, 27.17], [0.07, 7.57, 27.28], [-3.06, 7.77, 27.6], [-3.45, 9.38, 26.83], [-2.34, 6.08, 27.63], [-5.84, 12.57, 45.12], [-6.65, 7.92, 45.13], [1.49, 7.04, 44.72], [-6.94, 6.22, 44.72], [-5.05, 5.88, 44.23], [-4.35, 10.81, 44.24], [-6.02, 11.61, 43.47], [-5.55, 4.13, 43.48], [-5.43, 8.5, 43.01], [-7.52, 6.63, 43.01], [-5.75, 4.81, 41.76], [-5.63, 11.0, 41.76], [-7.15, 5.97, 41.36], [-5.68, 9.19, 41.36], [-0.02, 0.37, 40.68], [-6.14, 7.41, 40.68], [-2.92, 10.42, 39.99], [-6.35, 11.5, 39.99], [-4.33, 11.59, 39.63], [-4.45, 5.38, 39.63], [2.23, 5.73, 38.3], [-7.43, 7.64, 38.3], [-6.02, 9.05, 37.94], [-7.48, 5.82, 37.94], [-5.73, 5.6, 37.24], [-5.01, 10.49, 37.25], [-4.72, 7.04, 36.56], [-3.27, 10.27, 36.56], [-6.13, 8.21, 36.2], [-8.2, 6.31, 36.2], [-3.49, 10.97, 34.87], [-4.35, 6.41, 34.87], [-4.89, 12.13, 34.5], [-6.35, 8.9, 34.5], [2.24, 6.53, 33.82], [-6.82, 7.12, 33.86], [-3.61, 10.12, 33.16], [-5.09, 6.91, 33.19], [-4.99, 11.29, 32.74], [-5.15, 5.11, 32.77], [-5.32, 7.64, 31.56], [-8.05, 7.38, 31.47], [-6.75, 8.79, 31.04], [-5.3, 12.06, 31.06], [-6.39, 5.27, 30.27], [-5.68, 10.19, 30.21], [-5.37, 6.83, 29.99], [-3.86, 9.88, 29.79], [-6.72, 7.76, 29.35], [-5.95, 12.54, 29.41], [-1.93, 3.96, 45.12], [0.19, 5.77, 45.13], [-3.4, 4.89, 44.72], [-0.1, 4.06, 44.72], [-7.0, 10.18, 44.23], [-0.44, 2.2, 44.24], [-2.11, 3.0, 43.47], [-7.51, 8.44, 43.48], [1.41, 6.35, 43.01], [-0.68, 4.48, 43.01], [1.09, 2.66, 41.76], [-1.72, 2.39, 41.76], [-0.31, 3.82, 41.36], [1.16, 7.04, 41.36], [-1.97, 4.68, 40.68], [0.7, 5.26, 40.68], [-7.81, 8.27, 39.99], [-2.44, 2.89, 39.99], [-0.42, 2.98, 39.63], [-6.4, 9.68, 39.63], [-2.66, 3.58, 38.3], [-0.59, 5.48, 38.3], [0.82, 6.9, 37.94], [-0.64, 3.67, 37.94], [1.11, 3.45, 37.24], [-1.1, 1.88, 37.25], [2.12, 4.89, 36.56], [0.64, 1.67, 36.56], [0.71, 6.06, 36.2], [-1.36, 4.15, 36.2], [0.42, 2.36, 34.87], [-6.3, 10.72, 34.87], [-0.98, 3.52, 34.5], [0.49, 6.75, 34.5], [-2.63, 4.38, 33.84], [0.03, 4.96, 33.83], [0.31, 1.52, 33.12], [1.77, 4.76, 33.12], [-1.08, 2.68, 32.71], [-7.08, 9.42, 32.74], [1.57, 5.41, 31.43], [-1.24, 5.16, 31.42], [0.15, 6.51, 30.99], [-1.2, 3.36, 30.96], [0.48, 3.1, 30.1], [-1.9, 1.57, 30.26], [1.57, 4.72, 29.37], [0.21, 1.39, 29.27], [-0.0, 5.67, 29.28], [-2.16, 3.8, 29.36], [-3.88, 8.27, 45.12], [-4.7, 3.62, 45.13], [-5.35, 9.19, 44.72], [-2.06, 8.37, 44.72], [-0.16, 8.03, 44.23], [-2.4, 6.5, 44.24], [-4.06, 7.31, 43.47], [-0.67, 6.29, 43.48], [-3.47, 4.19, 43.01], [-2.63, 8.78, 43.01], [-0.87, 6.97, 41.76], [-3.67, 6.7, 41.76], [-2.27, 8.13, 41.36], [-3.72, 4.89, 41.36], [-3.93, 8.98, 40.68], [-4.19, 3.11, 40.68], [-0.97, 6.12, 39.99], [-4.39, 7.19, 39.99], [-2.37, 7.28, 39.63], [0.44, 7.53, 39.63], [-4.62, 7.89, 38.3], [-2.54, 9.79, 38.3], [-4.06, 4.75, 37.94], [-2.59, 7.97, 37.94], [-0.84, 7.76, 37.24], [-3.06, 6.19, 37.25], [-2.77, 2.74, 36.56], [-1.31, 5.97, 36.56], [-4.17, 3.9, 36.2], [-3.32, 8.46, 36.2], [-1.53, 6.66, 34.87], [-2.39, 2.11, 34.87], [-2.93, 7.83, 34.5], [-4.39, 4.6, 34.5], [-4.59, 8.68, 33.85], [-1.93, 9.27, 33.84], [-1.62, 5.79, 33.11], [-3.1, 2.58, 33.15], [-3.03, 6.96, 32.77], [-0.23, 7.22, 32.73], [-3.41, 3.33, 31.57], [-3.23, 9.47, 31.49], [-4.76, 4.46, 31.11], [-3.2, 7.64, 31.09], [-1.53, 7.44, 30.29], [-3.8, 5.88, 30.35], [-3.45, 2.56, 29.99], [-1.99, 5.64, 29.44], [-1.95, 9.96, 29.4], [-4.09, 8.12, 29.44]], "relaxed_positions_A": [[-5.86, 10.82, 6.71], [0.0, 2.09, 6.71], [-5.87, 6.45, 6.74], [-5.87, 8.27, 6.85], [-0.02, 4.64, 6.85], [-0.0, 4.46, 9.62], [-5.86, 8.46, 9.62], [2.93, 6.46, 9.53], [-0.01, 1.82, 9.52], [-5.87, 11.09, 9.53], [-5.86, 10.91, 12.54], [0.0, 2.01, 12.54], [-5.86, 6.46, 12.54], [-5.86, 8.28, 12.54], [0.0, 4.63, 12.54], [0.0, 4.45, 15.47], [-5.86, 8.46, 15.47], [0.0, 0.0, 15.47], [0.0, 1.82, 15.47], [-5.86, 11.09, 15.47], [-5.86, 10.91, 18.4], [0.0, 2.01, 18.4], [-5.86, 6.46, 18.4], [-5.86, 8.28, 18.4], [0.0, 4.63, 18.4], [0.0, 4.45, 21.33], [-5.86, 8.46, 21.33], [0.0, 0.0, 21.33], [0.0, 1.82, 21.33], [-5.86, 11.09, 21.33], [-5.9, 10.97, 24.33], [0.01, 1.99, 24.25], [-5.83, 6.65, 24.17], [-5.99, 8.46, 24.16], [-0.08, 4.67, 24.12], [-0.66, 4.07, 27.04], [-6.04, 8.73, 27.1], [-6.0, 12.54, 27.31], [-0.09, 1.5, 27.37], [1.81, 4.53, 27.4], [-2.93, 4.37, 6.71], [-2.93, 8.55, 6.71], [-0.01, 6.45, 6.74], [-0.0, 8.27, 6.85], [-5.89, 4.64, 6.85], [-5.87, 4.46, 9.62], [-0.0, 8.46, 9.62], [-2.94, 6.46, 9.53], [-2.94, 8.28, 9.52], [-2.94, 4.64, 9.53], [-2.93, 4.45, 12.54], [-2.93, 8.46, 12.54], [0.0, 6.46, 12.54], [0.0, 8.28, 12.54], [-5.86, 4.63, 12.54], [-5.86, 4.45, 15.47], [0.0, 8.46, 15.47], [-2.93, 6.46, 15.47], [-2.93, 8.28, 15.47], [-2.93, 4.63, 15.47], [-2.93, 4.45, 18.4], [-2.93, 8.46, 18.4], [0.0, 6.46, 18.4], [0.0, 8.28, 18.4], [-5.86, 4.63, 18.4], [-5.86, 4.45, 21.33], [0.0, 8.46, 21.33], [-2.93, 6.46, 21.33], [-2.93, 8.28, 21.33], [-2.93, 4.63, 21.33], [-2.91, 4.51, 24.11], [-2.95, 8.66, 24.43], [-0.02, 6.49, 24.23], [0.06, 8.31, 24.43], [-5.64, 4.86, 24.17], [-5.23, 5.0, 27.2], [0.06, 7.53, 27.3], [-3.07, 7.76, 27.57], [-3.49, 9.42, 26.88], [-2.37, 6.05, 27.6], [-5.84, 12.56, 45.1], [-6.65, 7.91, 45.11], [1.49, 7.03, 44.7], [-6.94, 6.21, 44.7], [-5.05, 5.87, 44.2], [-4.35, 10.8, 44.22], [-6.02, 11.6, 43.45], [-5.55, 4.13, 43.46], [-5.42, 8.49, 42.99], [-7.51, 6.62, 42.99], [-5.75, 4.81, 41.73], [-5.62, 10.99, 41.73], [-7.15, 5.97, 41.34], [-5.67, 9.18, 41.34], [-0.02, 0.36, 40.65], [-6.14, 7.4, 40.66], [-2.92, 10.41, 39.97], [-6.35, 11.49, 39.97], [-4.32, 11.58, 39.61], [-4.44, 5.37, 39.61], [2.23, 5.72, 38.27], [-7.43, 7.63, 38.27], [-6.02, 9.04, 37.91], [-7.48, 5.81, 37.91], [-5.73, 5.6, 37.22], [-5.01, 10.48, 37.23], [-4.72, 7.04, 36.54], [-3.26, 10.27, 36.54], [-6.13, 8.2, 36.17], [-8.2, 6.3, 36.18], [-3.48, 10.96, 34.84], [-4.34, 6.4, 34.84], [-4.89, 12.12, 34.48], [-6.35, 8.89, 34.48], [2.24, 6.52, 33.79], [-6.82, 7.11, 33.83], [-3.61, 10.11, 33.13], [-5.08, 6.9, 33.17], [-4.99, 11.28, 32.71], [-5.14, 5.09, 32.75], [-5.32, 7.63, 31.54], [-8.06, 7.37, 31.44], [-6.75, 8.78, 31.02], [-5.29, 12.04, 31.03], [-6.39, 5.26, 30.24], [-5.67, 10.17, 30.19], [-5.37, 6.82, 29.97], [-3.86, 9.86, 29.75], [-6.72, 7.76, 29.35], [-5.94, 12.52, 29.39], [-1.93, 3.95, 45.1], [0.19, 5.76, 45.11], [-3.4, 4.88, 44.7], [-0.1, 4.06, 44.7], [-7.0, 10.17, 44.2], [-0.44, 2.19, 44.22], [-2.11, 2.99, 43.45], [-7.5, 8.43, 43.46], [1.42, 6.34, 42.99], [-0.67, 4.47, 42.99], [1.09, 2.65, 41.73], [-1.71, 2.38, 41.73], [-0.31, 3.81, 41.34], [1.17, 7.03, 41.34], [-1.97, 4.67, 40.65], [0.7, 5.25, 40.66], [-7.8, 8.26, 39.97], [-2.44, 2.88, 39.97], [-0.41, 2.97, 39.61], [-6.4, 9.67, 39.61], [-2.66, 3.57, 38.27], [-0.59, 5.48, 38.27], [0.82, 6.89, 37.91], [-0.63, 3.66, 37.91], [1.11, 3.44, 37.22], [-1.1, 1.87, 37.23], [2.12, 4.88, 36.54], [0.65, 1.66, 36.54], [0.71, 6.05, 36.17], [-1.36, 4.15, 36.18], [0.43, 2.35, 34.84], [-6.3, 10.71, 34.84], [-0.98, 3.52, 34.48], [0.49, 6.74, 34.48], [-2.63, 4.37, 33.81], [0.03, 4.95, 33.8], [0.31, 1.51, 33.09], [1.77, 4.75, 33.09], [-1.08, 2.67, 32.69], [-7.08, 9.4, 32.72], [1.57, 5.4, 31.4], [-1.25, 5.16, 31.39], [0.14, 6.49, 30.97], [-1.2, 3.36, 30.95], [0.48, 3.1, 30.09], [-1.89, 1.56, 30.23], [1.58, 4.7, 29.38], [0.19, 1.37, 29.3], [-0.0, 5.66, 29.26], [-2.15, 3.79, 29.34], [-3.88, 8.26, 45.1], [-4.7, 3.61, 45.11], [-5.35, 9.18, 44.7], [-2.05, 8.36, 44.7], [-0.16, 8.02, 44.2], [-2.4, 6.5, 44.22], [-4.06, 7.3, 43.45], [-0.66, 6.28, 43.46], [-3.47, 4.19, 42.99], [-2.63, 8.77, 42.99], [-0.86, 6.96, 41.73], [-3.67, 6.69, 41.73], [-2.26, 8.12, 41.34], [-3.72, 4.88, 41.34], [-3.93, 8.97, 40.65], [-4.19, 3.1, 40.66], [-0.96, 6.11, 39.97], [-4.39, 7.19, 39.97], [-2.37, 7.27, 39.61], [0.44, 7.52, 39.61], [-4.61, 7.88, 38.27], [-2.54, 9.78, 38.27], [-4.06, 4.74, 37.91], [-2.59, 7.96, 37.91], [-0.84, 7.75, 37.22], [-3.06, 6.18, 37.23], [-2.77, 2.73, 36.54], [-1.31, 5.96, 36.54], [-4.17, 3.9, 36.17], [-3.31, 8.45, 36.18], [-1.53, 6.65, 34.84], [-2.39, 2.1, 34.84], [-2.93, 7.82, 34.48], [-4.39, 4.59, 34.48], [-4.59, 8.68, 33.82], [-1.93, 9.26, 33.81], [-1.61, 5.79, 33.09], [-3.1, 2.57, 33.13], [-3.03, 6.96, 32.74], [-0.23, 7.22, 32.71], [-3.4, 3.32, 31.54], [-3.23, 9.46, 31.46], [-4.76, 4.44, 31.08], [-3.19, 7.63, 31.07], [-1.52, 7.44, 30.26], [-3.8, 5.87, 30.33], [-3.44, 2.55, 29.96], [-2.01, 5.63, 29.43], [-1.94, 9.95, 29.38], [-4.08, 8.1, 29.41]], "largest_force_eV_per_A": 0.033}, "notes_on_the_results": {"warnings": ["The joined cell has rearranged, moving an atom of N in Ba₂ZnN₂ by 1.6 Å, and another search could end elsewhere."]}, "run_times": ["structure search with the learned potential PET-MAD and D3 (230 atoms): 684 s on 16 vCPUs (AMD EPYC).", "r²SCAN+rVV10 potentials and edges of a bulk crystal in our DFT code, 2 runs (5 to 10 atoms): 5 to 8 s each on 16 vCPUs (AMD EPYC).", "HSE06 band edges of a bulk crystal in our DFT code, 2 runs (5 to 10 atoms): 9 to 20 s each on 16 vCPUs (Intel Xeon).", "r²SCAN+rVV10 relaxation of a slab in our DFT code, 3 runs (80 to 230 atoms): 68 to 431 s each on 16 vCPUs (AMD EPYC).", "r²SCAN+rVV10 single point of a slab in our DFT code, 3 runs (80 to 230 atoms): 56 to 289 s each on 16 vCPUs (AMD EPYC, Intel Xeon)."]}